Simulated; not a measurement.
{"property": "nucleation of a metal on a surface: a small cluster, flat against heaped", "metal": "Ta", "atoms": 4, "substrate": "Cu(111)", "series": ["Ta clusters on Cu(111), by the number of atoms", "Clusters of 4 atoms on Cu(111), by the metal", "Clusters of 4 Ta atoms, by the substrate"], "slab": "The slab was cut from the bulk crystal, and its lowest 32 atoms are held. Its cell has 64 atoms.", "method": "Plane-wave PAW DFT, with a dipole correction, a 3×3 k-mesh and 0.15 eV of Gaussian smearing, from which the energies are extrapolated to none. r²SCAN+rVV10 (cutoff 450 eV) chose the structures. RPBE (420 eV) and PBEsol (420 eV) relaxed those again wherever they give a value, with no wider search. Each of these has its own lattice constant. In the DFT code each final energy had a search for lower electronic states with collinear spins, which doesn't try every magnetic order. There is no spin–orbit, zero-point or thermal term, and no vibrations were calculated. The free atom is in each method's lowest state, which needn't be the real atom's.", "search": "The learned potentials PET-MAD-S v1.6.0 and PET-OMat-S v1.0.0 (with D3) relaxed 200 random, grown and altered starts, and any that split or came within 4.3 Å of its periodic image was dropped. r²SCAN+rVV10 at 450 eV on a 2×2 k-mesh shifted off Γ began to relax 11 of their low structures, and went on with 7, of which 3 had the full settings. A potential also chose some of the relaxations' steps, but every structure here ends on DFT's own forces (at most 0.06 eV/Å, or 0.08 in the other relaxed methods).", "definitions": "A cluster is heaped if an atom sits on top of others, or stands over 1.2 Å above one and clearly further from the slab, so an upright one counts. Any other is called flat, and can be tilted, puckered or even three-dimensional. Either may be a saddle. One under which a bond of the slab has parted counts apart, as reacted. Reactions, alloying and defects weren't searched for. But for their difference, the energies are of the lower of flat and heaped, and a positive binding is a gain.", "known_errors": "This method missed our own marks against measurements. In r²SCAN+rVV10, dimers' binding on metals had a median error of 47% (0.09 eV; always guessing the measured median gives 34%), too strong in 6 of 14, with the right sign in 10 of 11 changes over 0.1 eV. Lone atoms' binding, nearly all on metals, had a median error of 26% (0.53 eV; always guessing the measured median gives 15%), too strong in 21 of 26, with the right sign in 48 of 62 changes over 0.1 eV. Whether the flat cluster of six is the lower gave the observed wetting in 50 of 59 pairs, and wrongly said 'wets' in 9 and 'does not wet' in 0, while guessing that metals alone are wetted gets 50. No nitride, silica or passivated face was among these. A search of twice the effort from another seed, on 25 random pairs of this sort, ended over 0.1 eV lower for 8 of 129 structures and as much higher for 1 (by at most 1.2 eV, or 11% of that one's binding against free atoms). It found 6 forms that the first hadn't, and missed 3. With a denser mesh (and a metal one layer thicker) or a wider sheet, the binding per atom of 12 clusters of four against free atoms moved by at most 0.09 eV (2%). Heaped less flat moved by at most 0.11 eV (10% of its mean size), but for one case whose new search missed the lowest heap, by 2.0 eV.", "doubts": ["Some of these results are doubtful; see the notes after them."], "energies_eV": {"heaped less flat, for the whole cluster (positive if flat is lower)": {"r²SCAN+rVV10": 0.66, "RPBE": 0.25, "PBEsol": 0.66}, "binding per atom, against lone adatoms": {"r²SCAN+rVV10": 2.09, "RPBE": 2.12, "PBEsol": 2.28}, "binding of the last atom, against a lone adatom": {"r²SCAN+rVV10": 2.88, "RPBE": 2.84, "PBEsol": 3.1}, "energy per atom over the bulk metal": {"r²SCAN+rVV10": 2.13, "RPBE": 2.02, "PBEsol": 2.07}, "binding per atom, against free atoms": {"r²SCAN+rVV10": 6.17, "RPBE": 5.45, "PBEsol": 6.86}, "binding against two clusters, of 2 and 2 atoms": {"r²SCAN+rVV10": 3.75, "RPBE": 3.63, "PBEsol": 3.85}}, "agreement_on_the_sign": {"heaped less flat, for the whole cluster (positive if flat is lower)": "all 3 methods agree", "binding per atom, against lone adatoms": "all 3 methods agree"}, "structures_in_r²SCAN+rVV10": {"surface_cell_ang": [[10.07, 0.0], [5.04, 8.72]], "flat": {"shape": "planar", "raised_atoms": 0, "distances_between_neighbours_ang": [2.51, 2.52, 2.53, 2.53, 2.69], "each_atom's_nearest_in_the_slab_ang": ["Cu 2.69, Cu 2.73, Cu 2.75", "Cu 2.63, Cu 2.67, Cu 2.91", "Cu 2.52, Cu 2.52, Cu 2.64", "Cu 2.51, Cu 2.57, Cu 2.62"], "heights_over_the_clean_slab's_highest_atom_but_H_ang": [2.26, 2.29, 2.04, 2.04], "largest_move_of_a_slab_atom_but_H_ang": 0.13, "bader_charge_e": 1.42, "atoms'_Hirshfeld_moments_muB": [0.0, 0.0, 0.1, 0.2], "moment_of_the_cell_muB": 0.4, "work_function_eV": 3.64, "binding_within_the_cluster_lifted_off_and_frozen_eV": 14.29, "binding_of_that_frozen_cluster_to_the_slab_eV": 10.4, "distance_to_its_periodic_image_ang": 6.4, "atoms_from_its_middle_ang": ["Ta 0.53 -1.23 0.10", "Ta -0.53 1.24 0.13", "Ta -1.95 -0.84 -0.12", "Ta 1.95 0.82 -0.12"], "nearest_slab_atoms_ang": ["Cu 1.86 -0.55 -2.21", "Cu -0.64 -0.45 -2.23", "Cu -3.30 -0.46 -2.22", "Cu 3.13 1.74 -2.21", "Cu 0.62 1.75 -2.18", "Cu -1.93 -2.65 -2.03", "Cu -1.98 1.66 -2.06", "Cu 0.57 -2.71 -2.13", "Cu 4.31 -0.47 -2.07"]}, "heaped": {"shape": "three-dimensional", "raised_atoms": 1, "distances_between_neighbours_ang": [2.57, 2.57, 2.57, 2.67, 2.67, 2.67], "each_atom's_nearest_in_the_slab_ang": ["Cu 2.49, Cu 2.65, Cu 2.83, Cu 2.84", "Cu 2.49, Cu 2.65, Cu 2.83, Cu 2.84", "Cu 2.49, Cu 2.65, Cu 2.83, Cu 2.84", "Cu 4.21"], "heights_over_the_clean_slab's_highest_atom_but_H_ang": [2.07, 2.07, 2.07, 4.13], "largest_move_of_a_slab_atom_but_H_ang": 0.23, "bader_charge_e": 1.36, "atoms'_Hirshfeld_moments_muB": [0.0, 0.0, 0.0, 0.0], "moment_of_the_cell_muB": 0.0, "work_function_eV": 3.32, "binding_within_the_cluster_lifted_off_and_frozen_eV": 15.64, "binding_of_that_frozen_cluster_to_the_slab_eV": 8.39, "distance_to_its_periodic_image_ang": 7.9, "atoms_from_its_middle_ang": ["Ta 1.54 0.01 -0.51", "Ta -0.78 1.33 -0.51", "Ta -0.77 -1.34 -0.51", "Ta 0.00 0.00 1.54"], "nearest_slab_atoms_ang": ["Cu 2.63 0.00 -2.75", "Cu -1.32 -2.28 -2.75", "Cu -1.32 2.28 -2.75", "Cu 0.00 0.00 -2.67", "Cu 1.24 -2.14 -2.35", "Cu 1.23 2.14 -2.35", "Cu -2.47 0.00 -2.35"]}}, "lone_adatom": {"binding_against_the_free_atom_eV": {"r²SCAN+rVV10": 4.08, "RPBE": 3.33, "PBEsol": 4.58}, "in_r²SCAN+rVV10": {"each_atom's_nearest_in_the_slab_ang": ["Cu 2.37, Cu 2.37, Cu 2.64, Cu 2.72"], "heights_over_the_clean_slab's_highest_atom_but_H_ang": [1.8], "largest_move_of_a_slab_atom_but_H_ang": 0.19, "bader_charge_e": 0.67, "atoms'_Hirshfeld_moments_muB": [1.8], "moment_of_the_cell_muB": 2.5, "work_function_eV": 4.0}}, "free_atom's_unpaired_electrons": {"r²SCAN+rVV10": 3.0, "RPBE": 3.0, "PBEsol": 3.0}, "bulk_metal_cohesive_energy_eV": {"r²SCAN+rVV10": 8.31, "RPBE": 7.48, "PBEsol": 8.93}, "clean_slab_in_r²SCAN+rVV10": {"work_function_eV": 4.93}, "other_runs": "Those of the lone adatom, the clean slab and the other references are in this pair's record of two atoms, and each smaller cluster's in its own.", "notes_on_the_results": {"doubts": ["With 3 Ta a reacted structure lies lower in r²SCAN+rVV10, so the intact ones that the energies use are only metastable."]}, "run_times": ["search for a cluster's structures on the learned potential PET-MAD-S v1.6.0 (68 atoms): 281 s on 8 vCPUs (AMD EPYC).", "search for a cluster's structures on the learned potential PET-OMat-S v1.0.0 (68 atoms): 265 s on 8 vCPUs (AMD EPYC).", "r²SCAN+rVV10 points of a first look at a cluster (first steps chosen on PET-MAD-S v1.6.0, corrected to them), in the DFT code, 3 runs (68 atoms): 72 to 103 s each on 8 vCPUs (AMD EPYC, Intel Xeon).", "r²SCAN+rVV10 points of a first look at a cluster (first steps chosen on PET-OMat-S v1.0.0, corrected to them), in the DFT code, 8 runs (68 atoms): 86 to 211 s each on 8 vCPUs (AMD EPYC, Intel Xeon).", "r²SCAN+rVV10 points that relax a cluster (first steps chosen on PET-OMat-S v1.0.0, corrected to them), in the DFT code, 4 runs (68 atoms): 145 to 400 s each on 8 vCPUs (AMD EPYC, Intel Xeon).", "r²SCAN+rVV10 points that relax a cluster, with the search for lower states (first steps chosen on PET-MAD-S v1.6.0, corrected to them), in the DFT code, 3 runs (68 atoms): 719 to 1,880 s each on 16 vCPUs (AMD EPYC, Intel Xeon).", "RPBE points that relax a cluster, with the search for lower states (first steps chosen on PET-MAD-S v1.6.0, corrected to them), in the DFT code, 2 runs (68 atoms): 662 to 902 s each on 16 vCPUs (Intel Xeon).", "PBEsol points that relax a cluster, with the search for lower states (first steps chosen on PET-MAD-S v1.6.0, corrected to them), in the DFT code, 2 runs (68 atoms): 449 to 523 s each on 16 vCPUs (AMD EPYC 9755, Intel Xeon).", "r²SCAN+rVV10 single points of a cluster lifted off its slab, with the search for lower states, in the DFT code, 2 runs (4 atoms): 269 to 310 s each on 8 vCPUs (AMD EPYC, Intel Xeon)."]}